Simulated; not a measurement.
{"series": "Adsorption of compounds of Zr on hydroxylated hexagonal La₂O₃(0001), with 10.0 OH per nm²", "what_changes": "the ligands", "about": "These values are gathered from the members' own records, and the series may have further members that aren't given here. A pair of members is compared in the methods that have both. The methods disagree on it if two put it in opposite orders, each by more than any stated margin, and it's otherwise too close to tell if one is within that margin. Signs are counted likewise. A percentage is null where the mean size is within the margin. Agreement between methods doesn't show that they're right.", "quantities": [{"quantity": "adsorption energy, in eV", "methods_and_checks": ["Plane-wave PAW DFT, with one adsorbate in a periodic slab's cell. A learned potential proposed the poses, r²SCAN+rVV10 relaxed the best, and the other functionals took its lowest structure, which they relaxed again on metals and left as it was elsewhere, so another form may be lower in them. Each value is for the lowest structure found in which the adsorbate stays whole, counted from the clean slab and the free adsorbate, and is negative for binding. A member that reacted in every start, or in effect in its lowest structure, is missing. Reactions weren't searched for and no barrier was calculated, so a member with no remark on a lower product may be only metastable too. Members can also differ in their cell, as each one's coverage shows, and unlike surfaces in their slab's thickness and in how fully they're ended."], "members": [{"member": "ZrCl4", "note": "0.8 per nm²; Zr bonded to the surface's O at 1.97 Å, hydrogen-bonded, with 2 La–O and 1 O–H bonds of the slab opened; counted from a metastable form of the clean slab; its class is unchecked against measurements", "r²SCAN+rVV10": -3.88, "rev-vdW-DF2": -3.43, "RPBE-D3": -3.2, "HSE06-D3": -4.26, "ωB97M-V": -4.01}, {"member": "Zr(NMe2)4", "note": "0.8 per nm²; Zr bonded to the surface's O at 2.21 Å, hydrogen-bonded; counted from a metastable form of the clean slab; its class is unchecked against measurements", "r²SCAN+rVV10": -2.16, "rev-vdW-DF2": -1.72, "RPBE-D3": -1.97, "HSE06-D3": -2.35, "ωB97M-V": -2.21}, {"member": "ZrCp(NMe2)3", "note": "0.8 per nm²; Zr bonded to the surface's O at 2.38 Å, hydrogen-bonded; counted from a metastable form of the clean slab; its class is unchecked against measurements", "r²SCAN+rVV10": -1.43, "rev-vdW-DF2": -1.06, "RPBE-D3": -1.33, "HSE06-D3": -1.66, "ωB97M-V": -1.48}, {"member": "Zr(NEtMe)4", "note": "0.8 per nm²; Zr bonded to the surface's O at 2.27 Å, hydrogen-bonded, with 2 La–O bonds of the slab opened; counted from a metastable form of the clean slab; its class is unchecked against measurements", "r²SCAN+rVV10": -1.96, "rev-vdW-DF2": -1.5, "RPBE-D3": -1.76, "HSE06-D3": -2.19, "ωB97M-V": -2.05}], "agreement": {"margin": 0.05, "all methods": {"on_each_member's_sign": {"agree": 4, "disagree": 0}, "on_each_pair's_order": {"agree": 6, "disagree": 0}}, "rev-vdW-DF2 against r²SCAN+rVV10": {"on_each_member's_sign": {"agree": 4, "disagree": 0}, "on_each_pair's_order": {"agree": 6, "disagree": 0}, "mean_difference": 0.43, "mean_absolute_difference_as_percent_of_the_mean_size": 18.2, "mean_absolute_difference_in_changes_between_members_as_percent_of_their_mean_size": 3.7}, "RPBE-D3 against r²SCAN+rVV10": {"on_each_member's_sign": {"agree": 4, "disagree": 0}, "on_each_pair's_order": {"agree": 6, "disagree": 0}, "mean_difference": 0.292, "mean_absolute_difference_as_percent_of_the_mean_size": 12.4, "mean_absolute_difference_in_changes_between_members_as_percent_of_their_mean_size": 23.2}, "HSE06-D3 against r²SCAN+rVV10": {"on_each_member's_sign": {"agree": 4, "disagree": 0}, "on_each_pair's_order": {"agree": 6, "disagree": 0}, "mean_difference": -0.257, "mean_absolute_difference_as_percent_of_the_mean_size": 10.9, "mean_absolute_difference_in_changes_between_members_as_percent_of_their_mean_size": 7.5}, "ωB97M-V against r²SCAN+rVV10": {"on_each_member's_sign": {"agree": 4, "disagree": 0}, "on_each_pair's_order": {"agree": 6, "disagree": 0}, "mean_difference": -0.08, "mean_absolute_difference_as_percent_of_the_mean_size": 3.4, "mean_absolute_difference_in_changes_between_members_as_percent_of_their_mean_size": 3.7}}}]}